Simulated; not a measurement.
{"reaction": "Ru(MeCp)2 + AlH3 → RuH(MeCp) + AlH2(MeCp)", "what": "Exchange of ligands in the gas: MeCp on Ru changes places with H on the Al of AlH3.", "abbreviations": {"MeCp": "methylcyclopentadienyl, C6H7"}, "about": "One reaction of two uncharged molecules in the gas. The first is a precursor for atomic layer or chemical vapour deposition, a fragment of one or the product of its earlier exchanges, and the other a co-reactant, etchant, by-product or radical that it may meet. Such reactions run where doses overlap, and are only analogues of those on a surface. The reaction was listed by rule, so the same pair may react faster in another way, and its molecules may never have been made. Each is taken as a monomer, though some, such as BH3 and many of Al's, dimerise. Formulas show which atoms are joined, and no multiple bonds.", "method": {"program": "PySCF 2.15.1, in Gaussian basis sets with density fitting. Elements beyond Kr have scalar-relativistic core potentials, and lighter ones no relativity.", "search": "The learned potential OrbMol-v2 searched each molecule's shapes, conformers and spins. It sought the path from random guesses with the bonds half made, and by drawing the free molecules together, and followed each saddle down on both sides. Isomers of one complex are taken to interconvert freely.", "structures": "The lowest few forms of each molecule and the lowest path's saddles were relaxed in ωB97X-D3(BJ), in def2-TZVP with def2-SVP on C and H. So were that path's intermediates, and the reactants' complex and the deepest one where the potential binds them by over 34 kJ/mol, in one whole spin. That functional also gave the harmonic vibrations (by finite differences), the dipoles, the Mayer bond orders and the Hirshfeld charges, whose free atoms are spherical, spin-restricted Hartree–Fock ones.", "energies": "Single points on those structures in def2-TZVPD, with no counterpoise correction. ωB97M-V is the main method, and each molecule has the spin that is lowest in it. Open shells are unrestricted, and so is a singlet saddle, pair's complex or molecule with a partly filled d shell, where ωB97X-D3(BJ) finds that lower. Those states were tested for stability only in that functional, from which the others start. The d⁰ molecules of Cr, Ru and Os were tested too, unless a doubt says otherwise, but are taken as open shells only where all four functionals prefer that by 8 kJ/mol or more, since exact exchange favours it. Other singlet molecules are restricted and untested. r²SCAN has no exact exchange, and usually puts barriers too low. Spin–orbit coupling is left out, but for the levels of free O, OH and halogen atoms, which are from separate first-order PBE0 runs in our DFT code.", "thermal_terms": "Ideal gases at 1 bar, of rigid rotors with unscaled harmonic vibrations, each in one conformer. The entropy of modes under about 100 cm⁻¹ is damped by Grimme's formula. All the methods share these terms.", "rates": "Transition-state theory from the free reactants over each saddle, with Eckart's tunnelling. That is in series with their meeting, as hard spheres 5 Å across, and with the products' parting, by detailed balance with such a meeting (or for a single product, with its falling apart at kT/h). They're forward rates, in the limit of high pressure, with any complex in a steady state. An error of 10 kJ/mol changes one eightfold at 300 °C. The shared entropies' error can be tenfold too, and isn't in the spread."}, "known_errors": ["Against measurements on small molecules, ωB97M-V missed three of our five marks. Its reaction enthalpies are off by 7 kJ/mol on average (8%) in 27 cases with no transition metal, which passed, and by 20 (24%) in 14 with one, which missed. Its 16 rates of abstraction are off threefold on average, which passed. Its 12 other rates are off twentyfold, and their changes between like cases by 106%, which missed. The worst are its only two of transition metals: Ti(NMe2)4 with NH3 is ten million times too slow, for no known reason, and Fe(CO)4 with H2, which changes spin, 20,000 times too fast. Its 20 activation energies are off by 7 kJ/mol (42%), which missed. In that order CCSD(T), which lacks that Ti case, is off by 6%, 16%, elevenfold, eightfold and 21%. Four more cases have no calculated rate. Nearly all the rates are of silanes and germanes, and none is of Mo, W, Ru, Rh or Ir, nor of an exchange between centres, a silylation, an addition to an oxo or a transfer of O.", "In 47 random cases with a rate, most of them small, a separate search from other random starts gave one over ten times higher in 1 (2%), by 300,000 times, and over ten times lower in 2.", "DFT refines only the potential's lowest saddle for a stage, unless that fails. "], "molecules": {"Ru(MeCp)2": {"spin": "singlet", "reacting_bonds": ["Ru–C 2.16 Å, order 0.49; summed over that group's 5 donor atoms, 2.42"], "charges_e": ["Ru +0.30"], "dipole_D": 0.61, "symmetry_number": 2}, "AlH3": {"spin": "singlet", "reacting_bonds": ["Al–H 1.59 Å, order 0.95"], "charges_e": ["Al +0.49"], "dipole_D": 0.0, "symmetry_number": 6}, "RuH(MeCp)": {"spin": "singlet", "reacting_bonds": ["Ru–H 1.66 Å, order 0.91"], "charges_e": ["Ru +0.28"], "dipole_D": 2.43, "symmetry_number": 1}, "AlH2(MeCp)": {"spin": "singlet", "reacting_bonds": ["Al–C 2.22 Å, order 0.47; summed over that group's 5 donor atoms, 1.86"], "charges_e": ["Al +0.39"], "dipole_D": 2.04, "symmetry_number": 1}}, "reaction_enthalpy_at_298_K_kJ_mol": {"ωB97M-V": 273.2, "PW6B95-D3(BJ)": 268.4, "PBE0-D3(BJ)": 270.2, "r²SCAN-D4": 266.1, "range": "7.1 kJ/mol, 3% of their mean size", "signs": "agree"}, "of_which_zero_point_kJ_mol": -1.9, "reaction_entropy_at_298_K_J_mol_K": 81.1, "ωB97M-V_reaction_free_energy_at_1_bar_kJ_mol": {"100 °C": 243.1, "200 °C": 235.2, "300 °C": 227.3, "400 °C": 219.4}, "paths": [{"whole_spin": "singlet", "tries": 80, "path": "The lowest found. A lower one may exist.", "stages": [{"saddle_between": "the reactants' complex and an intermediate with both the old and the new bonds, by descents on the potential, whose saddle is like this one", "imaginary_mode_cm-1": "400i", "enthalpy_over_the_free_reactants_at_298_K_kJ_mol": {"ωB97M-V": 70.6, "PW6B95-D3(BJ)": 59.8, "PBE0-D3(BJ)": 59.5, "r²SCAN-D4": 54.0, "range": "16.6 kJ/mol, 27% of their mean size", "signs": "agree"}, "of_which_zero_point_kJ_mol": 5.2, "entropy_at_298_K_J_mol_K": -147.4, "parting": ["Ru–C 2.16 Å, order 0.43; summed over that group's 5 donor atoms, 1.59", "Al–H 1.61 Å, order 0.75"], "forming": ["Ru–H 2.20 Å, order 0.19", "Al–C 2.24 Å, order 0.40; summed over that group's 5 donor atoms, 0.47"], "other_bonds_between_the_two": ["Ru–Al 2.88 Å, order 0.26"], "charge_on_the_first_reactants_atoms_e": 0.29, "structure_Å": "Ru 0.00 0.00 0.00; C -3.05 0.95 -0.69; H -3.42 -0.06 -0.92; H -3.25 1.16 0.37; H -3.62 1.67 -1.30; C -1.58 1.06 -0.98; C -0.68 2.01 -0.40; H -0.94 2.72 0.38; C 0.62 1.83 -0.98; H 1.51 2.40 -0.73; C 0.53 0.76 -1.92; H 1.35 0.37 -2.52; C -0.83 0.28 -1.92; H -1.23 -0.51 -2.55; C -2.44 -1.91 1.31; H -2.66 -2.82 1.90; H -2.96 -2.00 0.35; H -2.85 -1.05 1.85; C -0.96 -1.76 1.11; C -0.21 -2.15 -0.03; H -0.62 -2.56 -0.95; C 1.18 -1.93 0.26; H 2.01 -2.13 -0.41; C 1.29 -1.61 1.64; H 2.23 -1.42 2.18; C -0.01 -1.51 2.19; H -0.25 -1.63 3.26; Al 0.05 0.65 2.80; H 0.91 1.24 1.57; H 0.97 0.47 4.09; H -1.47 1.10 3.04"}, {"no_barrier": "On the potential the free products can fall together into an intermediate with both the old and the new bonds with no barrier. ωB97X-D3(BJ) single points at 16 places on that approach, from +6 to -324 kJ/mol over those molecules in their lowest spins, show none over 4 kJ/mol, though one between two of them wouldn't show, and that functional and basis tend to bind more than ωB97M-V does."}], "lowest_complexes_found": [{"what": "an intermediate with both the old and the new bonds", "enthalpy_over_the_free_reactants_at_298_K_kJ_mol": {"ωB97M-V": -19.3, "PW6B95-D3(BJ)": -17.0, "PBE0-D3(BJ)": -32.2, "r²SCAN-D4": -40.5, "range": "23.5 kJ/mol, 86% of their mean size", "signs": "agree"}, "entropy_at_298_K_J_mol_K": -152.1, "parting": ["Ru–C 2.31 Å, order 0.46; summed over that group's 5 donor atoms, 0.89", "Al–H 1.80 Å, order 0.46"], "forming": ["Ru–H 1.68 Å, order 0.48", "Al–C 2.00 Å, order 0.80; summed over that group's 5 donor atoms, 1.06"], "other_bonds_between_the_two": ["Ru–Al 2.38 Å, order 0.58", "Ru–H 1.69 Å, order 0.46"], "charge_on_the_first_reactants_atoms_e": 0.0}, {"what": "the reactants' complex", "enthalpy_over_the_free_reactants_at_298_K_kJ_mol": {"ωB97M-V": -41.0, "PW6B95-D3(BJ)": -43.7, "PBE0-D3(BJ)": -45.0, "r²SCAN-D4": -45.6, "range": "4.6 kJ/mol, 10% of their mean size", "signs": "agree"}, "entropy_at_298_K_J_mol_K": -129.3, "parting": ["Ru–C 2.15 Å, order 0.48; summed over that group's 5 donor atoms, 2.31", "Al–H 1.59 Å, order 0.95"], "forming": ["Ru–H 4.66 Å, order 0.00", "Al–C 2.40 Å, order 0.23; summed over that group's 5 donor atoms, 0.34"], "charge_on_the_first_reactants_atoms_e": 0.25}]}], "rates": {"°C": [100, 200, 300, 400], "log10_rate_constant_cm3_per_molecule_and_s": {"ωB97M-V": [-43.6, -35.5, -30.2, -26.5], "PW6B95-D3(BJ)": [-42.9, -35.0, -29.8, -26.1], "PBE0-D3(BJ)": [-43.2, -35.1, -29.9, -26.2], "r²SCAN-D4": [-42.6, -34.7, -29.5, -25.9], "range": [1.0, 0.8, 0.7, 0.6]}, "ωB97M-V_log10_chance_per_collision": [-34.2, -26.2, -20.9, -17.2], "ωB97M-V_limited_at_300_°C_by": "the products' parting, so this is only a ceiling, and the need to line up can make the real rate far lower", "ωB97M-V_tunnelling_factor_at_the_highest_saddle": [1.0, 1.0, 1.0, 1.0]}, "run_times": ["search over shapes, conformers and spins, with the learned potential OrbMol-v2 (27 atoms): 186 s on 16 vCPUs (AMD EPYC).", "ωB97X-D3(BJ) relaxations and vibrations, and single points in four functionals, in PySCF, 2 runs (16 to 27 atoms): 487 to 5,240 s each on 8 vCPUs (Intel Xeon).", "search over shapes, conformers and spins, with the learned potential OrbMol-v2, 3 runs (4 to 16 atoms): 13 to 61 s each on 4 vCPUs (AMD EPYC, Intel Xeon).", "ωB97X-D3(BJ) relaxations and vibrations, and single points in four functionals, in PySCF (4 atoms): 15 s on 4 vCPUs (AMD EPYC).", "ωB97X-D3(BJ) relaxations and vibrations, and single points in four functionals, in PySCF (15 atoms): 961 s on 16 vCPUs (AMD EPYC).", "search for a reaction's path, with the learned potential OrbMol-v2 (31 atoms): 968 s on 16 vCPUs (Intel Xeon).", "ωB97X-D3(BJ) saddle search and vibrations, and single points in four functionals, in PySCF (31 atoms): 4,371 s on 16 vCPUs (Intel Xeon).", "ωB97X-D3(BJ) single points along a path, in PySCF (31 atoms): 1,322 s on 16 vCPUs (Intel Xeon).", "ωB97X-D3(BJ) relaxation of a complex, its vibrations, and single points in four functionals, in PySCF, 2 runs (31 atoms): 5,265 to 5,350 s each on 16 vCPUs (AMD EPYC)."]}